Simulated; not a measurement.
{"series": "Ordered monolayers: R = biphenyl-4-yl; bare Au(111); 3.43 molecules per nm²", "what_changes": "the head", "about": "These values are gathered from the members' own records, and the series may have further members that aren't given here. A pair of members is compared in the methods that have both. The methods disagree on it if two put it in opposite orders, each by more than any stated margin, and it's otherwise too close to tell if one is within that margin. Signs are counted likewise. A percentage is null where the mean size is within the margin. Agreement between methods doesn't show that they're right.", "quantities": [{"quantity": "the energy of the equation, per molecule, in eV", "methods_and_checks": ["Plane-wave PAW DFT in VASP 6.6.1, at 0 K with no vibrations. rev-vdW-DF2 relaxed the structures, and r²SCAN+rVV10, optB88-vdW and BEEF-vdW are single points on those. These calculations missed our marks against measured monolayers, as their changes of work function are off by 69 to 87%, mostly too negative, and their energies are unchecked. A second, harder search of 55 random layers found a packing over 0.1 eV lower for 3 of them, by up to 0.3 eV (16%). It moved their changes of work function, which depend strongly on the packing, by about 0.14 eV (12%) on average, and by up to 1.6 eV."], "members": [{"member": "R–COOH → RCOO* + ½ H₂", "rev-vdW-DF2": -0.29, "r²SCAN+rVV10": -0.44, "optB88-vdW": -0.6, "BEEF-vdW": 0.18}, {"member": "R–PO(OH)₂ → RPO₃H* + ½ H₂", "rev-vdW-DF2": -0.95, "r²SCAN+rVV10": -1.1, "optB88-vdW": -1.3, "BEEF-vdW": -0.53}, {"member": "R–SH → RS* + ½ H₂", "rev-vdW-DF2": -1.29, "r²SCAN+rVV10": -1.45, "optB88-vdW": -1.49, "BEEF-vdW": -0.56}], "agreement": {"margin": 0.1, "all methods": {"on_each_member's_sign": {"agree": 2, "disagree": 1}, "on_each_pair's_order": {"agree": 2, "disagree": 0, "too_close_to_tell": 1}}, "r²SCAN+rVV10 against rev-vdW-DF2": {"on_each_member's_sign": {"agree": 3, "disagree": 0}, "on_each_pair's_order": {"agree": 3, "disagree": 0}, "mean_difference": -0.153, "mean_absolute_difference_as_percent_of_the_mean_size": 18.2, "mean_absolute_difference_in_changes_between_members_as_percent_of_their_mean_size": 1.0}, "optB88-vdW against rev-vdW-DF2": {"on_each_member's_sign": {"agree": 3, "disagree": 0}, "on_each_pair's_order": {"agree": 3, "disagree": 0}, "mean_difference": -0.287, "mean_absolute_difference_as_percent_of_the_mean_size": 34.0, "mean_absolute_difference_in_changes_between_members_as_percent_of_their_mean_size": 15.0}, "BEEF-vdW against rev-vdW-DF2": {"on_each_member's_sign": {"agree": 2, "disagree": 1}, "on_each_pair's_order": {"agree": 2, "disagree": 0, "too_close_to_tell": 1}, "mean_difference": 0.54, "mean_absolute_difference_as_percent_of_the_mean_size": 64.0, "mean_absolute_difference_in_changes_between_members_as_percent_of_their_mean_size": 31.0}}}, {"quantity": "the change of work function, in eV", "methods_and_checks": ["Plane-wave PAW DFT in VASP 6.6.1, at 0 K with no vibrations. rev-vdW-DF2 relaxed the structures, and r²SCAN+rVV10, optB88-vdW and BEEF-vdW are single points on those. These calculations missed our marks against measured monolayers, as their changes of work function are off by 69 to 87%, mostly too negative, and their energies are unchecked. A second, harder search of 55 random layers found a packing over 0.1 eV lower for 3 of them, by up to 0.3 eV (16%). It moved their changes of work function, which depend strongly on the packing, by about 0.14 eV (12%) on average, and by up to 1.6 eV."], "members": [{"member": "R–COOH → RCOO* + ½ H₂", "rev-vdW-DF2": -0.65, "r²SCAN+rVV10": -0.53, "optB88-vdW": -0.61, "BEEF-vdW": -0.44}, {"member": "R–PO(OH)₂ → RPO₃H* + ½ H₂", "rev-vdW-DF2": -0.87, "r²SCAN+rVV10": -0.74, "optB88-vdW": -0.83, "BEEF-vdW": -0.64}, {"member": "R–SH → RS* + ½ H₂", "rev-vdW-DF2": -1.2, "r²SCAN+rVV10": -1.12, "optB88-vdW": -1.17, "BEEF-vdW": -0.99}], "agreement": {"margin": 0.3, "all methods": {"on_each_member's_sign": {"agree": 3, "disagree": 0}, "on_each_pair's_order": {"agree": 2, "disagree": 0, "too_close_to_tell": 1}}, "r²SCAN+rVV10 against rev-vdW-DF2": {"on_each_member's_sign": {"agree": 3, "disagree": 0}, "on_each_pair's_order": {"agree": 2, "disagree": 0, "too_close_to_tell": 1}, "mean_difference": 0.11, "mean_absolute_difference_as_percent_of_the_mean_size": 12.1, "mean_absolute_difference_in_changes_between_members_as_percent_of_their_mean_size": 9.1}, "optB88-vdW against rev-vdW-DF2": {"on_each_member's_sign": {"agree": 3, "disagree": 0}, "on_each_pair's_order": {"agree": 2, "disagree": 0, "too_close_to_tell": 1}, "mean_difference": 0.0367, "mean_absolute_difference_as_percent_of_the_mean_size": 4.0, "mean_absolute_difference_in_changes_between_members_as_percent_of_their_mean_size": 1.8}, "BEEF-vdW against rev-vdW-DF2": {"on_each_member's_sign": {"agree": 3, "disagree": 0}, "on_each_pair's_order": {"agree": 2, "disagree": 0, "too_close_to_tell": 1}, "mean_difference": 0.217, "mean_absolute_difference_as_percent_of_the_mean_size": 23.9, "mean_absolute_difference_in_changes_between_members_as_percent_of_their_mean_size": 3.6}}}]}